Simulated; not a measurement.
{"reaction": "Ni(CO)3 + Si2H6 → Ni(SiH3)2(CO)3", "what": "Oxidative addition in the gas: the metal inserts into the Si–SiH3 bond of Si2H6.", "about": "One reaction of two uncharged molecules in the gas. The first is a precursor for atomic layer or chemical vapour deposition, a fragment of one or the product of its earlier exchanges, and the other a co-reactant, etchant, by-product or radical that it may meet. Such reactions run where doses overlap, and are only analogues of those on a surface. The reaction was listed by rule, so the same pair may react faster in another way, and its molecules may never have been made. Each is taken as a monomer, though some, such as BH3 and many of Al's, dimerise. Formulas show which atoms are joined, and no multiple bonds.", "method": {"program": "PySCF 2.15.1, in Gaussian basis sets with density fitting. Elements beyond Kr have scalar-relativistic core potentials, and lighter ones no relativity.", "search": "The learned potential OrbMol-v2 searched each molecule's shapes, conformers and spins. It sought the path from random guesses with the bonds half made, and by drawing the free molecules together, and followed each saddle down on both sides. Isomers of one complex are taken to interconvert freely.", "structures": "The lowest few forms of each molecule and the lowest path's saddles were relaxed in ωB97X-D3(BJ), in def2-TZVP with def2-SVP on C and H. So were that path's intermediates, and the reactants' complex and the deepest one where the potential binds them by over 34 kJ/mol, in one whole spin. That functional also gave the harmonic vibrations (by finite differences), the dipoles, the Mayer bond orders and the Hirshfeld charges, whose free atoms are spherical, spin-restricted Hartree–Fock ones.", "energies": "Single points on those structures in def2-TZVPD, with no counterpoise correction. ωB97M-V is the main method, and each molecule has the spin that is lowest in it. Open shells are unrestricted, and so is a singlet saddle, pair's complex or molecule with a partly filled d shell, where ωB97X-D3(BJ) finds that lower. Those states were tested for stability only in that functional, from which the others start. The d⁰ molecules of Cr, Ru and Os were tested too, unless a doubt says otherwise, but are taken as open shells only where all four functionals prefer that by 8 kJ/mol or more, since exact exchange favours it. Other singlet molecules are restricted and untested. r²SCAN has no exact exchange, and usually puts barriers too low. Spin–orbit coupling is left out, but for the levels of free O, OH and halogen atoms, which are from separate first-order PBE0 runs in our DFT code.", "CCSD(T)": "On restricted Hartree–Fock orbitals with a frozen core, in def2-TZVPP, plus MP2's change on going to def2-QZVPP. It isn't extrapolated to a complete basis. Transition metals' outer s and p shells, and the d shells of Ga to Br and In to I, are correlated in these valence bases with no counterpoise correction, which overbinds their saddles and complexes (by up to 26 kJ/mol, or 39%, in a few tests in MP2).", "thermal_terms": "Ideal gases at 1 bar, of rigid rotors with unscaled harmonic vibrations, each in one conformer. The entropy of modes under about 100 cm⁻¹ is damped by Grimme's formula. All the methods share these terms.", "rates": "Transition-state theory from the free reactants over each saddle, with Eckart's tunnelling. That is in series with their meeting, as hard spheres 5 Å across, and with the products' parting, by detailed balance with such a meeting (or for a single product, with its falling apart at kT/h). They're forward rates, in the limit of high pressure, with any complex in a steady state. An error of 10 kJ/mol changes one eightfold at 300 °C. The shared entropies' error can be tenfold too, and isn't in the spread."}, "known_errors": ["Against measurements on small molecules, ωB97M-V missed three of our five marks. Its reaction enthalpies are off by 7 kJ/mol on average (8%) in 27 cases with no transition metal, which passed, and by 20 (24%) in 14 with one, which missed. Its 16 rates of abstraction are off threefold on average, which passed. Its 12 other rates are off twentyfold, and their changes between like cases by 106%, which missed. The worst are its only two of transition metals: Ti(NMe2)4 with NH3 is ten million times too slow, for no known reason, and Fe(CO)4 with H2, which changes spin, 20,000 times too fast. Its 20 activation energies are off by 7 kJ/mol (42%), which missed. In that order CCSD(T), which lacks that Ti case, is off by 6%, 16%, elevenfold, eightfold and 21%. Four more cases have no calculated rate. Nearly all the rates are of silanes and germanes, and none is of Mo, W, Ru, Rh or Ir, nor of an exchange between centres, a silylation, an addition to an oxo or a transfer of O.", "In 47 random cases with a rate, most of them small, a separate search from other random starts gave one over ten times higher in 1 (2%), by 300,000 times, and over ten times lower in 2.", "DFT refines only the potential's lowest saddle for a stage, unless that fails. "], "molecules": {"Ni(CO)3": {"spin": "singlet", "charges_e": ["Ni -0.04"], "dipole_D": 0.0, "symmetry_number": 6}, "Si2H6": {"spin": "singlet", "reacting_bonds": ["Si–Si 2.33 Å, order 0.95"], "charges_e": ["Si +0.20"], "dipole_D": 0.0, "symmetry_number": 6}, "Ni(SiH3)2(CO)3": {"spin": "singlet", "reacting_bonds": ["Ni–Si 2.31 Å, order 0.61", "Ni–Si 2.31 Å, order 0.62"], "charges_e": ["Ni -0.10"], "dipole_D": 1.45, "symmetry_number": 1}}, "the_parted_bond_in_the_product": "Si–Si 2.67 Å, order 0.46", "reaction_enthalpy_at_298_K_kJ_mol": {"ωB97M-V": -28.1, "PW6B95-D3(BJ)": -20.0, "PBE0-D3(BJ)": -28.1, "r²SCAN-D4": -40.4, "CCSD(T)": -38.3, "range": "20.4 kJ/mol, 66% of their mean size", "signs": "agree"}, "of_which_zero_point_kJ_mol": 9.8, "reaction_entropy_at_298_K_J_mol_K": -158.0, "ωB97M-V_reaction_free_energy_at_1_bar_kJ_mol": {"100 °C": 31.6, "200 °C": 48.4, "300 °C": 65.2, "400 °C": 81.9}, "paths": [{"whole_spin": "singlet", "tries": 128, "path": "The lowest found. A lower one may exist.", "stages": [{"imaginary_mode_cm-1": "196i", "enthalpy_over_the_free_reactants_at_298_K_kJ_mol": {"ωB97M-V": 12.6, "PW6B95-D3(BJ)": 9.1, "PBE0-D3(BJ)": 6.2, "r²SCAN-D4": 0.5, "CCSD(T)": 1.6, "range": "12.1 kJ/mol, of values near zero", "signs": "too near zero to tell"}, "of_which_zero_point_kJ_mol": 4.7, "entropy_at_298_K_J_mol_K": -149.6, "parting": ["Si–Si 2.36 Å, order 0.87"], "forming": ["Ni–Si 2.80 Å, order 0.19", "Ni–Si 2.71 Å, order 0.21"], "charge_on_the_first_reactants_atoms_e": 0.0, "structure_Å": "Ni 0.00 0.00 0.00; C -0.23 -0.96 -1.53; O -0.42 -1.60 -2.45; C -1.31 1.26 0.32; O -2.17 1.96 0.55; C 0.21 -1.01 1.50; O 0.20 -1.67 2.42; Si 2.78 -0.30 0.11; H 2.49 -1.69 -0.31; H 4.18 -0.02 -0.35; H 2.81 -0.17 1.59; Si 1.94 1.53 -1.11; H 0.59 2.13 -1.13; H 2.86 2.58 -0.59; H 2.32 1.19 -2.51"}], "lowest_complexes_found": [{"what": "the reactants' complex", "enthalpy_over_the_free_reactants_at_298_K_kJ_mol": {"ωB97M-V": -38.4, "PW6B95-D3(BJ)": -33.3, "PBE0-D3(BJ)": -43.1, "r²SCAN-D4": -54.3, "range": "21.0 kJ/mol, 50% of their mean size", "signs": "agree"}, "entropy_at_298_K_J_mol_K": -144.9, "parting": ["Si–Si 2.32 Å, order 0.93"], "forming": ["Ni–Si 3.50 Å, order 0.05", "Ni–Si 2.51 Å, order 0.39"], "other_bonds_between_the_two": ["Ni–H 1.62 Å, order 0.31"], "charge_on_the_first_reactants_atoms_e": 0.0}]}], "rates": {"°C": [100, 200, 300, 400], "log10_rate_constant_cm3_per_molecule_and_s": {"ωB97M-V": [-16.1, -15.6, -15.3, -15.0], "PW6B95-D3(BJ)": [-15.6, -15.2, -14.9, -14.7], "PBE0-D3(BJ)": [-15.2, -14.9, -14.7, -14.5], "r²SCAN-D4": [-14.4, -14.3, -14.2, -14.1], "CCSD(T)": [-14.5, -14.4, -14.3, -14.1], "range": [1.7, 1.3, 1.1, 0.9]}, "ωB97M-V_log10_chance_per_collision": [-6.6, -6.2, -5.9, -5.6], "ωB97M-V_limited_at_300_°C_by": "a saddle", "ωB97M-V_tunnelling_factor_at_the_highest_saddle": [1.0, 1.0, 1.0, 1.0]}, "doubts": ["A single product has to lose its energy in collisions, so at a reactor's low pressure the rate can be far lower, or the product may fall apart in another way."], "notes_on_the_results": {"doubts": ["In the product the parted bond is only 0.34 Å longer than it was, so some of it remains, as a bridge or as in a σ complex."]}, "run_times": ["search over shapes, conformers and spins, with the learned potential OrbMol-v2, 3 runs (7 to 15 atoms): 16 to 86 s each on 4 vCPUs (AMD EPYC, Intel Xeon).", "ωB97X-D3(BJ) relaxations and vibrations, and single points in four functionals, in PySCF, 2 runs (7 to 15 atoms): 214 to 2,102 s each on 8 vCPUs (AMD EPYC, Intel Xeon).", "ωB97X-D3(BJ) relaxations and vibrations, and single points in four functionals, in PySCF (8 atoms): 60 s on 4 vCPUs (AMD EPYC).", "search for a reaction's path, with the learned potential OrbMol-v2, 2 runs (15 atoms): 194 to 237 s each on 16 vCPUs (Intel Xeon).", "ωB97X-D3(BJ) saddle search and vibrations, and single points in four functionals, in PySCF (15 atoms): 1,146 s on 8 vCPUs (AMD EPYC).", "ωB97X-D3(BJ) relaxation of a complex, its vibrations, and single points in four functionals, in PySCF (15 atoms): 1,427 s on 8 vCPUs (AMD EPYC).", "CCSD(T) in a triple-zeta basis, and MP2 in that and a quadruple-zeta one, in PySCF, 2 runs (15 atoms): 4,218 to 4,745 s each on 32 vCPUs (AMD EPYC).", "CCSD(T) in a triple-zeta basis, and MP2 in that and a quadruple-zeta one, in PySCF (7 atoms): 718 s on 16 vCPUs (AMD EPYC).", "CCSD(T) in a triple-zeta basis, and MP2 in that and a quadruple-zeta one, in PySCF (8 atoms): 59 s on 4 vCPUs (AMD EPYC)."]}